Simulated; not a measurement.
{"property": "nucleation of a metal on a surface: a small cluster, flat against heaped", "metal": "Cu", "atoms": 4, "substrate": "θ-TaN(0001), with a full layer of NH in the places of the next N", "series": ["Cu clusters on θ-TaN(0001), with a full layer of NH in the places of the next N, by the number of atoms", "Clusters of 4 atoms on θ-TaN(0001), with a full layer of NH in the places of the next N, by the metal", "Clusters of 4 Cu atoms, by the substrate"], "slab": "The slab was cut from the bulk crystal, with 7 atomic layers, and Ta outermost on both sides before its top was covered. The lowest 3 are held at the bulk's places. Its cell has 108 atoms. θ-TaN has the structure of WC, and isn't the usual hexagonal phase, ε. Barrier films are mostly cubic or amorphous. The full, ordered layer is an idealised ending.", "method": "Plane-wave PAW DFT, with a dipole correction, a 3×3 k-mesh and 0.15 eV of Gaussian smearing, from which the energies are extrapolated to none. PBEsol (cutoff 510 eV) chose the structures. r²SCAN+rVV10 (510 eV) and RPBE (510 eV) relaxed those again wherever they give a value, with no wider search. All are on r²SCAN+rVV10's lattice. In the DFT code each final energy had a search for lower electronic states with collinear spins, which doesn't try every magnetic order. There is no spin–orbit, zero-point or thermal term, and no vibrations were calculated. The free atom is in each method's lowest state, which needn't be the real atom's.", "search": "The learned potentials PET-MAD-S v1.6.0 and PET-OMat-S v1.0.0 (with D3) and a third one relaxed 522 random, grown and altered starts, some of them as deep as the lone adatom, and any that split or came within 4.3 Å of its periodic image was dropped. PBEsol at 450 eV on a 2×2 k-mesh shifted off Γ began to relax 35 of their low structures, and went on with 16, of which 6 had the full settings. A potential also chose some of the relaxations' steps, but every structure here ends on DFT's own forces (at most 0.06 eV/Å, or 0.08 in the other relaxed methods).", "definitions": "A cluster is heaped if an atom sits on top of others, or stands over 1.2 Å above one and clearly further from the slab, so an upright one counts. Any other is called flat, and can be tilted, puckered or even three-dimensional. Either may be a saddle. One under which a bond of the slab has parted counts apart, as reacted. Reactions, alloying and defects weren't searched for. But for their difference, the energies are of the lower of flat and heaped, and a positive binding is a gain.", "known_errors": "This method missed our own marks against measurements. In r²SCAN+rVV10, dimers' binding on metals had a median error of 47% (0.09 eV; always guessing the measured median gives 34%), too strong in 6 of 14, with the right sign in 10 of 11 changes over 0.1 eV. Lone atoms' binding, nearly all on metals, had a median error of 26% (0.53 eV; always guessing the measured median gives 15%), too strong in 21 of 26, with the right sign in 48 of 62 changes over 0.1 eV. Whether the flat cluster of six is the lower gave the observed wetting in 50 of 59 pairs, and wrongly said 'wets' in 9 and 'does not wet' in 0, while guessing that metals alone are wetted gets 50. No nitride, silica or passivated face was among these. A search of twice the effort from another seed, on 25 random pairs of this sort, ended over 0.1 eV lower for 8 of 129 structures and as much higher for 1 (by at most 1.2 eV, or 11% of that one's binding against free atoms). It found 6 forms that the first hadn't, and missed 3. With a denser mesh (and a metal one layer thicker) or a wider sheet, the binding per atom of 12 clusters of four against free atoms moved by at most 0.09 eV (2%). Heaped less flat moved by at most 0.11 eV (10% of its mean size), but for one case whose new search missed the lowest heap, by 2.0 eV.", "doubts": ["Some of these results are doubtful; see the notes after them."], "energies_eV": {"heaped less flat, for the whole cluster (positive if flat is lower)": {"PBEsol": -1.63, "r²SCAN+rVV10": -1.67, "RPBE": -1.76}, "binding per atom, against lone adatoms": {"PBEsol": 0.37, "r²SCAN+rVV10": 0.46, "RPBE": 0.64}, "binding of the last atom, against a lone adatom": {"PBEsol": 0.44, "r²SCAN+rVV10": 0.58}, "energy per atom over the bulk metal": {"PBEsol": 1.68, "r²SCAN+rVV10": 1.69, "RPBE": 1.58}, "binding per atom, against free atoms": {"PBEsol": 2.4, "r²SCAN+rVV10": 2.45, "RPBE": 1.46}, "binding against two clusters, of 2 and 2 atoms": {"PBEsol": 1.22, "r²SCAN+rVV10": 1.5, "RPBE": 0.93}}, "agreement_on_the_sign": {"heaped less flat, for the whole cluster (positive if flat is lower)": "all 3 methods agree", "binding per atom, against lone adatoms": "all 3 methods agree"}, "changes_of_form": ["Of the flat structures that PBEsol followed, 10 became heaped. So the one that is given may be barely stable, or a saddle."], "reacted_over_the_lowest_intact_in_PBEsol_eV": -0.68, "structures_in_PBEsol": {"surface_cell_ang": [[10.15, 0.0], [-5.07, 8.79]], "flat": {"shape": "planar", "raised_atoms": 0, "distances_between_neighbours_ang": [2.45, 2.46, 2.51, 2.51], "each_atom's_nearest_in_the_slab_ang": ["H 1.80, N 2.00", "H 1.85, H 2.11, H 2.11, N 2.22, N 2.23, N 2.32", "H 1.80, N 2.00", "H 1.91, N 2.04, N 2.06, H 2.20"], "heights_over_the_clean_slab's_highest_atom_but_H_ang": [1.67, 1.47, 1.67, 1.39], "largest_move_of_a_slab_atom_but_H_ang": 0.14, "bader_charge_e": 1.04, "atoms'_Hirshfeld_moments_muB": [0.0, 0.0, 0.0, 0.0], "moment_of_the_cell_muB": 0.0, "work_function_eV": 3.88, "binding_within_the_cluster_lifted_off_and_frozen_eV": 5.86, "binding_of_that_frozen_cluster_to_the_slab_eV": 2.09, "distance_to_its_periodic_image_ang": 6.5, "atoms_from_its_middle_ang": ["Cu -0.01 -1.66 0.12", "Cu 1.85 0.00 -0.08", "Cu -0.03 1.66 0.11", "Cu -1.81 0.00 -0.16"], "nearest_slab_atoms_ang": ["H 0.06 0.00 -0.57", "N 0.19 2.93 -1.42", "N 0.19 -2.92 -1.42", "N -2.42 -1.47 -1.45", "N -2.42 1.48 -1.45", "H 2.81 -1.82 -0.52", "H 2.81 1.83 -0.52", "H 0.06 -3.67 -0.71", "H 0.07 3.68 -0.71", "H -2.65 1.98 -0.58", "H -2.66 -1.99 -0.59", "N 2.71 1.49 -1.49", "N 2.71 -1.48 -1.49", "N 0.15 0.00 -1.65", "Ta 1.85 0.00 -2.78", "Ta -3.25 0.00 -2.74", "Ta -0.72 1.50 -2.77", "Ta -0.72 -1.49 -2.77", "H -5.00 0.00 -0.51"]}, "heaped": {"shape": "three-dimensional", "raised_atoms": 1, "distances_between_neighbours_ang": [2.33, 2.35, 2.35, 2.38, 2.38], "each_atom's_nearest_in_the_slab_ang": ["N 1.97, N 1.97", "N 2.00, H 2.08, H 2.09", "N 2.00, H 2.08, H 2.09", "H 2.52"], "heights_over_the_clean_slab's_highest_atom_but_H_ang": [1.39, 1.51, 1.51, 3.18], "largest_move_of_a_slab_atom_but_H_ang": 0.13, "bader_charge_e": 0.88, "atoms'_Hirshfeld_moments_muB": [0.0, 0.0, 0.0, 0.0], "moment_of_the_cell_muB": 0.0, "work_function_eV": 3.35, "binding_within_the_cluster_lifted_off_and_frozen_eV": 6.46, "binding_of_that_frozen_cluster_to_the_slab_eV": 3.12, "distance_to_its_periodic_image_ang": 7.4, "atoms_from_its_middle_ang": ["Cu 0.59 1.03 -0.50", "Cu 1.25 -1.22 -0.39", "Cu -1.68 0.46 -0.39", "Cu -0.15 -0.27 1.28"], "nearest_slab_atoms_ang": ["N -0.53 2.03 -1.77", "N 2.03 0.55 -1.77", "N -3.12 0.52 -1.77", "N 2.01 -2.45 -1.77", "H 2.36 -2.91 -0.91", "H -3.70 0.59 -0.91", "H -0.78 -1.34 -0.91", "H -0.90 2.69 -1.05", "H 2.78 0.57 -1.05", "N -0.58 -1.00 -1.88", "Ta 1.16 -0.94 -3.09", "Ta -1.39 0.54 -3.09", "Ta 1.16 2.01 -3.09", "H 2.03 3.51 -0.86", "N 2.01 3.49 -1.88", "H -3.05 -2.39 -0.88", "H -0.55 -3.84 -0.88", "H 4.54 -0.98 -0.86", "H -3.12 3.44 -0.86"]}, "reacted": {"shape": "three-dimensional", "distances_between_neighbours_ang": [2.26, 2.35, 2.36, 2.39, 2.6, 2.61], "each_atom's_nearest_in_the_slab_ang": ["N 1.98, N 2.02, H 2.18", "N 1.99, H 2.10, N 2.16", "H 1.76", "H 1.60, N 1.97, N 2.14"], "heights_over_the_clean_slab's_highest_atom_but_H_ang": [1.38, 1.44, 3.24, 1.43], "slab_bonds_parted": {"H–N": 1}, "largest_move_of_a_slab_atom_but_H_ang": 0.11, "bader_charge_e": 1.19, "atoms'_Hirshfeld_moments_muB": [0.0, 0.0, 0.0, 0.0], "moment_of_the_cell_muB": 0.0, "work_function_eV": 3.59, "distance_to_its_periodic_image_ang": 7.5, "atoms_from_its_middle_ang": ["Cu 1.26 0.69 -0.49", "Cu -1.08 0.95 -0.43", "Cu 0.00 -0.15 1.36", "Cu -0.18 -1.49 -0.44"], "nearest_slab_atoms_ang": ["H -0.27 -1.86 1.11", "N 0.07 -0.17 -1.88", "N 2.62 1.35 -1.77", "N -2.51 1.31 -1.77", "H -3.04 1.54 -0.91", "N 0.12 -3.11 -1.81", "H 0.14 -3.56 -0.89", "H 3.23 1.50 -0.95", "H 0.10 2.94 -0.84", "H -2.56 -1.63 -0.84", "N 0.07 2.84 -1.87", "Ta -0.78 1.32 -3.09", "Ta -0.78 -1.61 -3.09", "N -2.51 -1.63 -1.86", "H 2.66 -1.67 -0.85", "Ta 1.77 -0.14 -3.08", "N 2.64 -1.64 -1.87", "Ta 1.76 2.78 -3.09"]}}, "lone_adatom": {"binding_against_the_free_atom_eV": {"PBEsol": 2.02, "r²SCAN+rVV10": 1.99, "RPBE": 0.83}, "in_PBEsol": {"each_atom's_nearest_in_the_slab_ang": ["N 1.94, N 1.94, N 1.94"], "heights_over_the_clean_slab's_highest_atom_but_H_ang": [0.91], "largest_move_of_a_slab_atom_but_H_ang": 0.13, "bader_charge_e": 0.52, "atoms'_Hirshfeld_moments_muB": [0.0], "moment_of_the_cell_muB": 0.0, "work_function_eV": 2.74}}, "free_atom's_unpaired_electrons": {"PBEsol": 1.0, "r²SCAN+rVV10": 1.0, "RPBE": 1.0}, "bulk_metal_cohesive_energy_eV": {"PBEsol": 4.08, "r²SCAN+rVV10": 4.14, "RPBE": 3.04}, "clean_slab_in_PBEsol": {"work_function_eV": 2.85}, "other_runs": "Those of the lone adatom, the clean slab and the other references are in this pair's record of two atoms, and each smaller cluster's in its own.", "notes_on_the_results": {"doubts": ["The lone adatom is only metastable. A separate search found one that stretches or opens a bond of the surface, and is more strongly bound by 0.34 eV in RPBE (29% of its binding).", "No energy in RPBE is given that would use PBEsol's flat cluster of 3. ", "With 3 and 4 Cu a reacted structure lies lower in PBEsol, so the intact ones that the energies use are only metastable.", "The program questioned the state or energy of the lone adatom in r²SCAN+rVV10 (lower_energy_magnetic_state, unconfirmed_state), the flat cluster of 3 in r²SCAN+rVV10 (unconfirmed_state), the heaped cluster of 3 in r²SCAN+rVV10 (lower_energy_magnetic_state), the flat cluster in r²SCAN+rVV10 (unconfirmed_state) and the clean slab in r²SCAN+rVV10 (lower_energy_magnetic_state).", "The clean slab is magnetic in r²SCAN+rVV10, which may be an artefact, and the energies there include whatever of that magnetism the metal quenches."]}, "run_times": ["relaxations with a learned potential, and not DFT, 4 runs (112 atoms): 1 to 15 s each on one shared H100.", "search for a cluster's structures on the learned potential PET-MAD-S v1.6.0 (112 atoms): 720 s on 8 vCPUs (AMD EPYC).", "search for a cluster's structures on the learned potential PET-OMat-S v1.0.0 (112 atoms): 592 s on 8 vCPUs (AMD EPYC).", "PBEsol points of a first look at a cluster (first steps chosen on PET-MAD-S v1.6.0, corrected to them), in the DFT code, 9 runs (112 atoms): 165 to 413 s each on 8 vCPUs (AMD EPYC, Intel Xeon).", "PBEsol points of a first look at a cluster (first steps chosen on PET-OMat-S v1.0.0, corrected to them), in the DFT code, 13 runs (112 atoms): 124 to 208 s each on 8 vCPUs (AMD EPYC, Intel Xeon).", "PBEsol points of a first look at a cluster, in the DFT code, 3 runs (112 atoms): 123 to 182 s each on 8 vCPUs (AMD EPYC).", "PBEsol points that relax a cluster (first steps chosen on PET-OMat-S v1.0.0, corrected to them), in the DFT code, 6 runs (112 atoms): 209 to 707 s each on 8 vCPUs (AMD EPYC, Intel Xeon).", "PBEsol points that relax a cluster (first steps chosen on PET-MAD-S v1.6.0, corrected to them), in the DFT code, 2 runs (112 atoms): 169 to 463 s each on 8 vCPUs (AMD EPYC, Intel Xeon).", "PBEsol points that relax a cluster, with the search for lower states, in the DFT code (112 atoms): 533 s on 32 vCPUs (AMD EPYC).", "PBEsol points that relax a cluster, with the search for lower states (first steps chosen on PET-MAD-S v1.6.0, corrected to them), in the DFT code, 3 runs (112 atoms): 660 to 1,324 s each on 32 vCPUs (AMD EPYC, Intel Xeon).", "search for a cluster's structures at the lone adatom's depth, on the learned potential PET-MAD-S v1.6.0, 2 runs (112 atoms): 189 to 219 s each on 16 vCPUs (Intel Xeon).", "search for a cluster's structures at the lone adatom's depth, on the learned potential PET-OMat-S v1.0.0, 2 runs (112 atoms): 108 to 173 s each on 16 vCPUs (AMD EPYC).", "PBEsol points that relax a cluster, with the search for lower states (first steps chosen on PET-OMat-S v1.0.0, corrected to them), in the DFT code (112 atoms): 337 s on 32 vCPUs (AMD EPYC).", "PBEsol points of a first look at a cluster (first steps chosen on PET-MAD-S v1.6.0, corrected to them), in the DFT code, 5 runs (112 atoms): 24 to 42 s each on one H100.", "PBEsol points of a first look at a cluster (first steps chosen on PET-OMat-S v1.0.0, corrected to them), in the DFT code, 5 runs (112 atoms): 17 to 26 s each on one H100.", "PBEsol points that relax a cluster (first steps chosen on PET-OMat-S v1.0.0, corrected to them), in the DFT code (112 atoms): 19 s on one H100.", "PBEsol points that relax a cluster, with the search for lower states (first steps chosen on PET-MAD-S v1.6.0, corrected to them), in the DFT code (112 atoms): 46 s on one H100.", "r²SCAN+rVV10 points that relax a cluster, with the search for lower states (first steps chosen on PET-OMat-S v1.0.0, corrected to them), in the DFT code (112 atoms): 5,342 s on 32 vCPUs (Intel Xeon).", "RPBE points that relax a cluster, with the search for lower states (first steps chosen on PET-OMat-S v1.0.0, corrected to them), in the DFT code (112 atoms): 832 s on 32 vCPUs (Intel Xeon).", "PBEsol single points of a cluster lifted off its slab, with the search for lower states, in the DFT code, 2 runs (4 atoms): 58 to 100 s each on 8 vCPUs (AMD EPYC, Intel Xeon).", "r²SCAN+rVV10 points that relax a cluster, with the search for lower states, in the DFT code (112 atoms): 3,562 s on 32 vCPUs (Intel Xeon).", "RPBE points that relax a cluster, with the search for lower states, in the DFT code (112 atoms): 659 s on 32 vCPUs (Intel Xeon)."]}